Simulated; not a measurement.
{"formula": "CsGe2Cl5", "space_group": "I4/mcm", "property": "band gap", "method": {"name": "HSE06, without phonons or spin–orbit coupling, but for the values that name the coupling", "program": "dft", "known_error": "In our tests on 31 oxides and halides of Zn, Cd, Ga, In, Ge, Sn or Sb, HSE06's gap was nearly always narrower than the measured one, by 0.55 eV on average."}, "notes": ["HSE06's band edges were sought on its k-mesh, at points where the ground state's bands lie at or near their edges, and where its own levels pointed to a narrower gap. So a place that symmetry doesn't fix is usually taken from those bands, and is only rough.", "Coordinates of k are in the reciprocal axes of the conventional cell."], "caution": "The crystal's structure or ground state is in some doubt; see the notes after the results.", "structure": {"cell": {"a": 7.999, "c": 14.346}, "sites": [["Cs", "4a", 0, 0, 0.25], ["Ge", "8h", 0.2094, 0.7094, 0], ["Cl", "4c", 0, 0, 0], ["Cl", "16l", 0.1568, 0.6568, 0.3773]], "relaxed_in": "r²SCAN+rVV10", "starting_structure": "a guess, made by putting other elements into another crystal's structure, and relaxing or resizing it with learned potentials"}, "values": {"band_gap_eV": 3.63, "gap_type": "indirect", "valence_top_at": "near k = (0.24, 0.23, 1)", "conduction_bottom_at": "Γ", "least_direct_gap_eV": 3.71, "least_direct_gap_at": "zone-boundary point k = (0, 0, 1)", "band_gap_with_spin_orbit_eV": 3.62}, "ground_state": {"method": "r²SCAN+rVV10", "program": "dft", "energy_above_hull_meV_per_atom": 15, "band_gap_eV": 2.95, "magnetic_order": "none"}, "notes_on_the_results": {"notes": ["The gap with spin–orbit coupling is HSE06's, less the 0.01 eV that the coupling takes from the gap in r²SCAN on this structure.", "The remaining notes are on the crystal's structure and ground state.", "Learned potentials relaxed some other structures of this formula and put them higher, and DFT didn't calculate them, so one may still be lower."]}, "run_times": {"this_property": ["HSE06 single point with band energies (16 atoms, 3×3×3 k-mesh, bands at 7 k-points): 47 s on 16 vCPUs (Intel Xeon).", "r²SCAN single point, 2 runs (16 atoms): 16 s (3×3×3 k-mesh) and 26 s (5×5×5 k-mesh) on 4 vCPUs (Intel Xeon).", "r²SCAN single point with band energies, 2 runs (16 atoms, 3×3×3 k-mesh): 6 s (bands at 41 k-points) and 14 s (bands at 33 k-points) on 16 vCPUs.", "r²SCAN single point with band energies (16 atoms, 3×3×3 k-mesh, bands at 17 k-points): 30 s on 4 vCPUs (Intel Xeon).", "r²SCAN+SOC single point with band energies (16 atoms, 3×3×3 k-mesh, with a search for the band edges over many further k-points): 11 s on 16 vCPUs (AMD EPYC).", "Together these used 26 vCPU-minutes.", "Of these, the runs added for a study of the band edges with spin–orbit coupling (methods run: r²SCAN, r²SCAN+SOC) used 13 vCPU-minutes.", "A calculation may also rest on runs that weren't added for it."]}}